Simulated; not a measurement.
{"property": "nucleation of a metal on a surface: a small cluster, flat against heaped", "metal": "Rh", "atoms": 4, "substrate": "bare TaC(100)", "series": ["Rh clusters on bare TaC(100), by the number of atoms", "Clusters of 4 atoms on bare TaC(100), by the metal", "Clusters of 4 Rh atoms, by the substrate"], "slab": "The slab was cut from the bulk crystal, with 4 atomic layers. The lowest 2 are held at the bulk's places. Its cell has 104 atoms. ", "method": "Plane-wave PAW DFT, with a dipole correction, a 3×3 k-mesh and 0.15 eV of Gaussian smearing, from which the energies are extrapolated to none. r²SCAN+rVV10 (cutoff 450 eV) chose the structures. RPBE (420 eV) and PBEsol (420 eV) relaxed those again wherever they give a value, with no wider search. All are on r²SCAN+rVV10's lattice. In the DFT code each final energy had a search for lower electronic states with collinear spins, which doesn't try every magnetic order. There is no spin–orbit, zero-point or thermal term, and no vibrations were calculated. The free atom is in each method's lowest state, which needn't be the real atom's.", "search": "The learned potentials PET-MAD-S v1.6.0 and PET-OMat-S v1.0.0 (with D3) and a third one relaxed 450 random, grown and altered starts, and any that split or came within 4.3 Å of its periodic image was dropped. r²SCAN+rVV10 at 450 eV on a 2×2 k-mesh shifted off Γ began to relax 16 of their low structures, and went on with 6, of which 3 had the full settings. A potential also chose some of the relaxations' steps, but every structure here ends on DFT's own forces (at most 0.06 eV/Å, or 0.08 in the other relaxed methods).", "definitions": "A cluster is heaped if an atom sits on top of others, or stands over 1.2 Å above one and clearly further from the slab, so an upright one counts. Any other is called flat, and can be tilted, puckered or even three-dimensional. Either may be a saddle. One under which a bond of the slab has parted counts apart, as reacted. Reactions, alloying and defects weren't searched for. But for their difference, the energies are of the lower of flat and heaped, and a positive binding is a gain.", "known_errors": "This method missed our own marks against measurements. In r²SCAN+rVV10, dimers' binding on metals had a median error of 47% (0.09 eV; always guessing the measured median gives 34%), too strong in 6 of 14, with the right sign in 10 of 11 changes over 0.1 eV. Lone atoms' binding, nearly all on metals, had a median error of 26% (0.53 eV; always guessing the measured median gives 15%), too strong in 21 of 26, with the right sign in 48 of 62 changes over 0.1 eV. Whether the flat cluster of six is the lower gave the observed wetting in 50 of 59 pairs, and wrongly said 'wets' in 9 and 'does not wet' in 0, while guessing that metals alone are wetted gets 50. No nitride, silica or passivated face was among these. A search of twice the effort from another seed, on 25 random pairs of this sort, ended over 0.1 eV lower for 8 of 129 structures and as much higher for 1 (by at most 1.2 eV, or 11% of that one's binding against free atoms). It found 6 forms that the first hadn't, and missed 3. With a denser mesh (and a metal one layer thicker) or a wider sheet, the binding per atom of 12 clusters of four against free atoms moved by at most 0.09 eV (2%). Heaped less flat moved by at most 0.11 eV (10% of its mean size), but for one case whose new search missed the lowest heap, by 2.0 eV.", "energies_eV": {"heaped less flat, for the whole cluster (positive if flat is lower)": {"r²SCAN+rVV10": 0.94, "RPBE": 0.68, "PBEsol": 0.88}, "binding per atom, against lone adatoms": {"r²SCAN+rVV10": 0.47, "RPBE": 0.33, "PBEsol": 0.46}, "binding of the last atom, against a lone adatom": {"r²SCAN+rVV10": 0.55, "RPBE": 0.39, "PBEsol": 0.51}, "energy per atom over the bulk metal": {"r²SCAN+rVV10": 0.59, "RPBE": 0.42, "PBEsol": 0.62}, "binding per atom, against free atoms": {"r²SCAN+rVV10": 5.19, "RPBE": 4.57, "PBEsol": 6.06}, "binding against two clusters, of 2 and 2 atoms": {"r²SCAN+rVV10": 0.61, "RPBE": 0.43, "PBEsol": 0.54}}, "agreement_on_the_sign": {"heaped less flat, for the whole cluster (positive if flat is lower)": "all 3 methods agree", "binding per atom, against lone adatoms": "all 3 methods agree"}, "structures_in_r²SCAN+rVV10": {"surface_cell_ang": [[11.35, 0.0], [0.0, 11.35]], "flat": {"shape": "a line", "raised_atoms": 0, "distances_between_neighbours_ang": [2.72, 2.72, 2.73], "each_atom's_nearest_in_the_slab_ang": ["C 1.95", "C 1.89", "C 1.89", "C 1.95"], "heights_over_the_clean_slab's_highest_atom_but_H_ang": [1.74, 1.72, 1.72, 1.74], "largest_move_of_a_slab_atom_but_H_ang": 0.17, "bader_charge_e": -1.51, "atoms'_Hirshfeld_moments_muB": [0.0, 0.0, 0.0, 0.0], "moment_of_the_cell_muB": 0.0, "work_function_eV": 3.73, "binding_within_the_cluster_lifted_off_and_frozen_eV": 4.68, "binding_of_that_frozen_cluster_to_the_slab_eV": 16.1, "distance_to_its_periodic_image_ang": 6.4, "atoms_from_its_middle_ang": ["Rh -2.27 -3.40 0.01", "Rh -0.76 -1.13 -0.01", "Rh 0.76 1.13 -0.01", "Rh 2.27 3.40 0.01"], "nearest_slab_atoms_ang": ["C 0.86 1.29 -1.89", "C -0.86 -1.29 -1.89", "C 2.64 3.97 -1.82", "C -2.64 -3.97 -1.82", "Ta -3.12 -1.71 -1.79", "Ta 3.12 1.71 -1.79", "Ta -0.38 -3.55 -1.80", "Ta 0.38 3.55 -1.80", "Ta -1.38 0.93 -1.80", "Ta 1.38 -0.93 -1.80", "Ta 4.83 4.38 -1.89", "Ta -4.83 -4.38 -1.89", "Ta 2.22 6.14 -1.90", "Ta -2.22 -6.14 -1.90"]}, "heaped": {"shape": "three-dimensional", "raised_atoms": 1, "distances_between_neighbours_ang": [2.49, 2.49, 2.52, 2.73, 2.73], "each_atom's_nearest_in_the_slab_ang": ["Ta 3.26", "C 1.91", "C 1.90", "C 1.91"], "heights_over_the_clean_slab's_highest_atom_but_H_ang": [3.24, 1.73, 1.73, 1.73], "largest_move_of_a_slab_atom_but_H_ang": 0.18, "bader_charge_e": -1.24, "atoms'_Hirshfeld_moments_muB": [0.0, 0.0, 0.0, 0.0], "moment_of_the_cell_muB": 0.0, "work_function_eV": 4.09, "binding_within_the_cluster_lifted_off_and_frozen_eV": 8.19, "binding_of_that_frozen_cluster_to_the_slab_eV": 11.65, "distance_to_its_periodic_image_ang": 7.5, "atoms_from_its_middle_ang": ["Rh -0.56 -0.11 1.13", "Rh -0.82 1.85 -0.38", "Rh 1.42 0.29 -0.38", "Rh -0.04 -2.03 -0.38"], "nearest_slab_atoms_ang": ["C 1.66 0.32 -2.27", "C -1.02 2.10 -2.26", "C -0.13 -2.34 -2.26", "Ta -0.65 -0.13 -2.13", "Ta 2.13 -1.91 -2.16", "Ta 1.24 2.57 -2.16", "Ta -3.23 1.64 -2.24", "Ta -2.35 -2.76 -2.24", "Ta 3.85 0.76 -2.24", "Ta -1.44 4.27 -2.24", "Ta 0.32 -4.51 -2.25"]}}, "lone_adatom": {"binding_against_the_free_atom_eV": {"r²SCAN+rVV10": 4.73, "RPBE": 4.23, "PBEsol": 5.6}, "in_r²SCAN+rVV10": {"each_atom's_nearest_in_the_slab_ang": ["C 1.88"], "heights_over_the_clean_slab's_highest_atom_but_H_ang": [1.7], "largest_move_of_a_slab_atom_but_H_ang": 0.19, "bader_charge_e": -0.43, "atoms'_Hirshfeld_moments_muB": [0.0], "moment_of_the_cell_muB": 0.0, "work_function_eV": 3.48}}, "free_atom's_unpaired_electrons": {"r²SCAN+rVV10": 3.0, "RPBE": 3.0, "PBEsol": 3.0}, "bulk_metal_cohesive_energy_eV": {"r²SCAN+rVV10": 5.79, "RPBE": 4.99, "PBEsol": 6.68}, "clean_slab_in_r²SCAN+rVV10": {"work_function_eV": 3.57}, "other_runs": "Those of the lone adatom, the clean slab and the other references are in this pair's record of two atoms, and each smaller cluster's in its own.", "run_times": ["relaxations with a learned potential, and not DFT, 5 runs (108 atoms): 1 to 18 s each on one shared H100.", "search for a cluster's structures on the learned potential PET-MAD-S v1.6.0 (108 atoms): 850 s on 8 vCPUs (AMD EPYC).", "search for a cluster's structures on the learned potential PET-OMat-S v1.0.0 (108 atoms): 288 s on 8 vCPUs (AMD EPYC).", "r²SCAN+rVV10 points of a first look at a cluster, in the DFT code, 5 runs (108 atoms): 208 to 708 s each on 16 vCPUs (AMD EPYC, Intel Xeon).", "r²SCAN+rVV10 points of a first look at a cluster (first steps chosen on PET-OMat-S v1.0.0, corrected to them), in the DFT code, 5 runs (108 atoms): 225 to 880 s each on 16 vCPUs (AMD EPYC).", "r²SCAN+rVV10 points of a first look at a cluster (first steps chosen on PET-MAD-S v1.6.0, corrected to them), in the DFT code, 6 runs (108 atoms): 203 to 490 s each on 16 vCPUs (AMD EPYC, Intel Xeon).", "r²SCAN+rVV10 points that relax a cluster (first steps chosen on PET-MAD-S v1.6.0, corrected to them), in the DFT code (108 atoms): 108 s on 8 vCPUs (AMD EPYC).", "r²SCAN+rVV10 points that relax a cluster (first steps chosen on PET-MAD-S v1.6.0, corrected to them), in the DFT code (108 atoms): 288 s on 16 vCPUs (AMD EPYC).", "r²SCAN+rVV10 points that relax a cluster, with the search for lower states (first steps chosen on PET-MAD-S v1.6.0, corrected to them), in the DFT code, 3 runs (108 atoms): 658 to 1,110 s each on 32 vCPUs (AMD EPYC).", "RPBE points that relax a cluster, with the search for lower states (first steps chosen on PET-MAD-S v1.6.0, corrected to them), in the DFT code, 2 runs (108 atoms): 361 to 391 s each on 32 vCPUs (AMD EPYC).", "PBEsol points that relax a cluster, with the search for lower states (first steps chosen on PET-MAD-S v1.6.0, corrected to them), in the DFT code, 2 runs (108 atoms): 310 to 341 s each on 32 vCPUs (AMD EPYC).", "r²SCAN+rVV10 single points of a cluster lifted off its slab, with the search for lower states, in the DFT code, 2 runs (4 atoms): 656 to 1,203 s each on 8 vCPUs (AMD EPYC, Intel Xeon)."]}